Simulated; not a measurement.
{"material": "Pbam Bi₂Al₄O₉(001) on P4mm PbTiO₃(100)", "family": "junctions of semiconductors and insulators", "design": {"substrate": "PbTiO3", "film": "Bi2Al4O9", "fit": 1}, "method": "One abrupt interface between two stoichiometric slabs in vacuum, at 0 K, with the film strained to the substrate. Indices are on the axes of each space group's standard setting. Each crystal was relaxed beforehand in r²SCAN+rVV10 in VASP. The learned potential PET-MAD ranked its faces and endings, and with D3 chose the arrangement, and but for magnetic metals and some other magnets set the film's thinning and inner displacements and each slab's far face, which DFT holds as they are. r²SCAN+rVV10 in our DFT code (PAW, 480 eV, dipole correction) relaxed up to 6 Å on each side of the interface, and the same atoms of each slab alone, for up to three pairs of endings. The values are those of the pair with the highest work of separation less the cost of its two cuts, which is the potential's less what the bare slabs gain in DFT. Band edges are those of the unstrained bulk crystals in HSE06, plus any spin–orbit shift from r²SCAN in VASP, lined up by the atoms' potentials in each slab's middle, and followed to the interface along any field there.", "check_against_measurements": {"summary": "The valence offsets were compared with published measurements on 103 pairs, whatever face was measured, and the conduction offsets on 40, many of them derived from measured gaps. They were 0.91 and 0.93 eV off (root mean square). Half of the valence offsets were within 0.38 eV, but 19 missed by over 1 eV, and the worst by 3.9 eV. Sorted afterwards, those with a face that is said to be made neutral by a partly filled plane, or with a warning of a field, did no better than predicting no change, and those with a gap of over 6 eV were about 1.2 eV off. The work and the dipole are unchecked. About a fifth of the library was added after this comparison: most of its magnets, ordered alloys and semimetals, every crystal of over 24 atoms, and those with Pr, Nd or a noble gas.", "properties": {"valence offset": {"bar": "missed, with a mean error in a change of 0.92 eV, against a bar of 0.35 and 1.76 for predicting no change", "least_change_taken_as_resolved": "0.95 eV"}, "conduction offset": {"bar": "missed, with a mean error in a change of 0.70 eV, against a bar of 0.35 and 1.42 for predicting no change", "least_change_taken_as_resolved": "0.95 eV"}}}, "warnings": ["Only those faces of Bi₂Al₄O₉ that have small cells were tried, so it may have one of lower energy.", "Nothing tests how far the two crystals would react in time, or whether this interface could be grown. Other faces, endings or oxygen contents can give very different values."], "caution": "Some of these results are doubtful; see the notes after them.", "substrate": {"formula": "PbTiO3", "space_group": "P4mm", "lattice_lengths_A": [3.895, 3.895, 4.133], "face": "(100)", "cells_in_the_ending": 1, "outer_planes_before_relaxing": "TiO₂, PbO at 1.9 Å", "on_the_relaxed_bare_face": "each element's outermost atom lies at a depth of 0.0 Å for O, 0.2 Å for Ti and 1.7 Å for Pb", "hse06_gap_eV": 2.86, "r2scan_rvv10_gap_without_spin_orbit_coupling_eV": 2.0, "spin_orbit_coupling_included": true, "bare_ionisation_energy_eV": 6.21, "bare_electron_affinity_eV": 3.35}, "film": {"formula": "Bi2Al4O9", "space_group": "Pbam", "lattice_lengths_A": [7.695, 8.102, 5.677], "face": "(001)", "cells_in_the_ending": 1, "outer_planes_before_relaxing": "Bi₂O₂, Al₂O₄ at 1.4 Å, Al₄O₆ at 2.8 Å (the cut goes through a plane of Bi₄O₄, and leaves it partly filled, with Bi₂O₂)", "on_the_relaxed_bare_face": "each element's outermost atom lies at a depth of 0.0 Å for O, 0.0 Å for Bi and 1.6 Å for Al", "note": "The lattice lengths are the unstrained crystal's, and the bare levels the strained film's.", "hse06_gap_eV": 3.86, "r2scan_rvv10_gap_without_spin_orbit_coupling_eV": 3.17, "spin_orbit_coupling_included": true, "bare_ionisation_energy_eV": 6.0, "bare_electron_affinity_eV": 2.14}, "fit": "1 cell of Bi₂Al₄O₉(001) on 4 of PbTiO₃(100), with [100] along [010], in 64.4 Å² and 220 atoms; the film is strained by +2.0% and +1.2% in the plane and −0.7% along its normal", "values": {"valence_offset_eV": -0.1, "conduction_offset_eV": 0.9, "work_of_separation_J_per_m2": 0.95, "shortest_distance_across_A": 1.97, "interface_dipole_eV": -0.31, "alignment": "between types I and II, as the two valence edges are nearly level"}, "standard_errors": {}, "definitions": {"valence_offset_eV": "The film's valence edge less the substrate's.", "conduction_offset_eV": "The film's conduction edge less the substrate's.", "work_of_separation_J_per_m2": "The energy to part the interface into two relaxed slabs, with the film still strained.", "shortest_distance_across_A": "The shortest distance between an atom of the substrate and one of the film.", "interface_dipole_eV": "How far joining raises the film's levels against the substrate's, from where a common vacuum level puts them."}, "search": ["the learned potential PET-MAD, with D3's dispersion, relaxed 32 placings of 2 pairs of endings, and has a work of separation of 0.96 J/m² for this one", "PbTiO₃ ends, before relaxing and in one cell of its face, in TiO₂, PbO at 1.9 Å", "Bi₂Al₄O₉ ends, before relaxing and in one cell of its face, in Bi₂O₂, Al₂O₄ at 1.4 Å, Al₄O₆ at 2.8 Å (the cut goes through a plane of Bi₄O₄, and leaves it partly filled, with Bi₂O₂)"], "other_endings": ["in the same DFT with PbTiO₃ ending in PbO, TiO₂ at 1.9 Å, which ranks 0.48 J/m² behind: valence offset −0.61 eV, conduction offset +0.40 eV, dipole +0.22 eV and work of separation 0.48 J/m², with a bare ionisation energy of 5.17 eV for PbTiO₃ and O–Pb nearest across (its joined cell's furthest atom, of Bi, moved 0.34 Å)"], "bonding": "shortest distance across 1.97 Å (O–Ti, the film's atom first); contacts within 1.17 times their covalent radii and 0.7 Å of both atoms' shortest: O–Ti 3.1 per nm² at 1.97 Å, Bi–O 3.1 per nm² at 2.37 Å", "structure": {"cell_A": [[7.791, 0.0, 0.0], [0.0, 8.266, 0.0], [0.0, 0.0, 56.0]], "symbols": "Pb O Ti O O Pb O Ti O O Pb O Ti O O Pb O Ti O O Pb O Ti O O Pb O Ti O O Pb O Ti O O Pb O Ti O O Pb O Ti O O Pb O Ti O O Pb O Ti O O Pb O Ti O O Pb O Ti O O Pb O Ti O O Pb O Ti O O Pb O Ti O O Pb O Ti O O Pb O Ti O O Pb O Ti O O Pb O Ti O O Bi Bi O O O O O O Al Al Al Al Al Al O O O O O O Al Al O O O O Bi Bi Bi Bi O O O O O O O O Al Al Al Al Al Al O O O O O O Al Al O O O O Bi Bi Bi Bi O O O O O O O O Al Al Al Al Al Al O O O O O O Al Al O O O O Bi Bi Bi Bi O O O O O O O O Al Al Al Al Al Al O O O O O O Al Al O O O O Bi Bi O O", "substrate_atoms": 100, "positions_from_the_learned_potential_A": [[0.01, 8.09, 7.04], [1.95, 2.58, 7.03], [1.95, 2.21, 8.88], [1.94, 0.44, 8.89], [7.79, 2.58, 8.91], [0.01, 8.25, 10.91], [1.94, 2.56, 10.88], [1.95, 2.23, 12.82], [1.95, 0.44, 12.82], [0.0, 2.54, 12.82], [0.0, 0.02, 14.76], [1.95, 2.54, 14.76], [1.95, 2.23, 16.71], [1.95, 0.44, 16.71], [0.0, 2.54, 16.71], [0.0, 0.02, 18.66], [1.95, 2.54, 18.66], [1.95, 2.21, 20.62], [1.95, 0.45, 20.59], [0.0, 2.56, 20.59], [7.68, 0.02, 22.63], [1.91, 2.53, 22.6], [2.03, 2.09, 24.57], [2.0, 0.34, 24.52], [7.74, 2.54, 24.55], [0.01, 3.96, 7.04], [1.95, 6.71, 7.03], [1.95, 6.35, 8.88], [1.94, 4.57, 8.89], [7.79, 6.71, 8.91], [0.01, 4.12, 10.91], [1.94, 6.69, 10.88], [1.95, 6.36, 12.82], [1.95, 4.58, 12.82], [0.0, 6.68, 12.82], [0.0, 4.15, 14.76], [1.95, 6.68, 14.76], [1.95, 6.36, 16.71], [1.95, 4.58, 16.71], [0.0, 6.68, 16.71], [0.0, 4.15, 18.66], [1.95, 6.68, 18.66], [1.94, 6.38, 20.55], [1.94, 4.6, 20.61], [0.0, 6.69, 20.59], [0.11, 4.15, 22.64], [1.94, 6.66, 22.51], [1.94, 6.52, 24.3], [1.97, 4.69, 24.5], [0.07, 6.68, 24.55], [3.9, 8.09, 7.04], [5.84, 2.58, 7.03], [5.85, 2.21, 8.88], [5.84, 0.44, 8.89], [3.89, 2.58, 8.91], [3.9, 8.25, 10.91], [5.84, 2.56, 10.88], [5.84, 2.23, 12.82], [5.84, 0.44, 12.82], [3.9, 2.54, 12.82], [3.9, 0.02, 14.76], [5.84, 2.54, 14.76], [5.84, 2.23, 16.71], [5.84, 0.44, 16.71], [3.9, 2.54, 16.71], [3.9, 0.02, 18.66], [5.84, 2.54, 18.66], [5.84, 2.25, 20.56], [5.85, 0.47, 20.62], [3.89, 2.54, 20.6], [4.04, 0.05, 22.66], [5.85, 2.52, 22.52], [5.84, 2.38, 24.3], [5.83, 0.55, 24.51], [3.87, 2.48, 24.46], [3.9, 3.96, 7.04], [5.84, 6.71, 7.03], [5.85, 6.35, 8.88], [5.84, 4.57, 8.89], [3.89, 6.71, 8.91], [3.9, 4.12, 10.91], [5.84, 6.69, 10.88], [5.84, 6.36, 12.82], [5.84, 4.58, 12.82], [3.9, 6.68, 12.82], [3.9, 4.15, 14.76], [5.84, 6.68, 14.76], [5.84, 6.36, 16.71], [5.84, 4.58, 16.71], [3.9, 6.68, 16.71], [3.9, 4.15, 18.66], [5.84, 6.68, 18.66], [5.84, 6.33, 20.61], [5.84, 4.58, 20.58], [3.91, 6.68, 20.61], [3.75, 4.18, 22.68], [5.89, 6.67, 22.59], [5.75, 6.23, 24.57], [5.8, 4.47, 24.52], [3.93, 6.61, 24.45], [4.81, 3.94, 48.86], [3.02, 8.07, 48.86], [4.81, 6.01, 48.97], [3.03, 1.87, 48.97], [4.73, 8.16, 47.56], [6.43, 4.52, 47.59], [3.1, 4.02, 47.56], [1.41, 0.39, 47.6], [5.6, 6.45, 47.43], [2.23, 2.32, 47.43], [4.79, 0.95, 46.11], [7.04, 3.55, 46.22], [0.8, 7.68, 46.23], [3.05, 5.09, 46.11], [5.98, 2.2, 45.96], [1.85, 6.32, 45.96], [4.66, 5.78, 46.05], [6.89, 7.09, 46.32], [0.94, 2.96, 46.32], [3.17, 1.65, 46.05], [5.87, 6.39, 44.8], [1.96, 2.26, 44.8], [6.89, 4.71, 44.84], [4.93, 8.1, 44.73], [0.94, 0.58, 44.84], [2.9, 3.97, 44.73], [4.54, 3.67, 43.35], [7.2, 0.84, 43.36], [0.64, 4.97, 43.35], [3.3, 7.8, 43.35], [4.76, 5.82, 43.35], [6.97, 6.95, 43.35], [0.86, 2.81, 43.35], [3.07, 1.69, 43.35], [4.89, 8.1, 41.93], [6.84, 4.67, 41.93], [2.94, 3.96, 41.93], [0.99, 0.54, 41.93], [5.86, 6.38, 41.89], [1.97, 2.25, 41.89], [4.7, 0.94, 40.53], [7.02, 3.56, 40.53], [0.81, 7.69, 40.54], [3.13, 5.07, 40.54], [5.86, 2.26, 40.53], [1.97, 6.38, 40.54], [4.78, 5.68, 40.54], [6.94, 7.08, 40.53], [0.89, 2.95, 40.53], [3.05, 1.55, 40.54], [5.86, 6.38, 39.18], [1.97, 2.25, 39.18], [6.84, 4.67, 39.14], [4.89, 8.1, 39.14], [1.0, 0.54, 39.14], [2.94, 3.96, 39.14], [4.54, 3.67, 37.72], [7.2, 0.84, 37.72], [0.64, 4.97, 37.71], [3.3, 7.8, 37.71], [4.76, 5.82, 37.72], [6.97, 6.95, 37.72], [0.86, 2.81, 37.72], [3.07, 1.69, 37.72], [4.89, 8.1, 36.3], [6.84, 4.67, 36.29], [2.94, 3.96, 36.3], [0.99, 0.54, 36.3], [5.86, 6.38, 36.25], [1.97, 2.25, 36.25], [4.7, 0.94, 34.9], [7.02, 3.56, 34.9], [0.81, 7.69, 34.9], [3.13, 5.07, 34.9], [5.86, 2.26, 34.89], [1.97, 6.38, 34.9], [4.78, 5.68, 34.9], [6.94, 7.08, 34.9], [0.89, 2.95, 34.9], [3.05, 1.55, 34.9], [5.86, 6.38, 33.55], [1.97, 2.25, 33.55], [6.84, 4.67, 33.5], [4.89, 8.1, 33.5], [1.0, 0.54, 33.5], [2.94, 3.96, 33.5], [4.55, 3.62, 32.07], [7.14, 0.9, 32.15], [0.69, 5.03, 32.14], [3.28, 7.76, 32.07], [4.75, 5.83, 32.07], [6.97, 6.96, 32.06], [0.86, 2.83, 32.06], [3.08, 1.69, 32.07], [4.88, 8.03, 30.58], [6.94, 4.72, 30.67], [2.95, 3.89, 30.59], [0.89, 0.59, 30.67], [5.85, 6.39, 30.65], [1.98, 2.26, 30.65], [4.81, 1.07, 29.36], [7.03, 3.41, 29.47], [0.8, 7.54, 29.47], [3.02, 5.2, 29.36], [5.86, 2.28, 30.07], [1.96, 6.4, 30.06], [4.73, 5.66, 29.28], [6.96, 6.89, 29.16], [0.87, 2.76, 29.16], [3.1, 1.53, 29.28], [5.99, 5.8, 28.08], [1.84, 1.66, 28.08], [6.73, 4.22, 27.93], [5.32, 0.81, 27.72], [1.1, 0.08, 27.93], [2.52, 4.93, 27.73], [6.93, 0.28, 26.59], [0.9, 4.42, 26.6], [6.01, 6.55, 26.49], [1.79, 2.41, 26.49]], "relaxed_positions_A": [[0.01, 8.09, 7.04], [1.95, 2.58, 7.03], [1.95, 2.21, 8.88], [1.94, 0.44, 8.89], [7.79, 2.58, 8.91], [0.01, 8.25, 10.91], [1.94, 2.56, 10.88], [1.95, 2.23, 12.82], [1.95, 0.44, 12.82], [0.0, 2.54, 12.82], [0.0, 0.02, 14.76], [1.95, 2.54, 14.76], [1.95, 2.23, 16.71], [1.95, 0.44, 16.71], [0.0, 2.54, 16.71], [0.0, 0.02, 18.66], [1.95, 2.54, 18.66], [1.95, 2.21, 20.62], [1.95, 0.45, 20.59], [-0.0, 2.56, 20.59], [7.69, 0.03, 22.61], [1.89, 2.54, 22.6], [2.03, 2.1, 24.56], [2.0, 0.35, 24.5], [7.73, 2.54, 24.56], [0.01, 3.96, 7.04], [1.95, 6.71, 7.03], [1.95, 6.35, 8.88], [1.94, 4.57, 8.89], [7.79, 6.71, 8.91], [0.01, 4.12, 10.91], [1.94, 6.69, 10.88], [1.95, 6.36, 12.82], [1.95, 4.58, 12.82], [0.0, 6.68, 12.82], [0.0, 4.15, 14.76], [1.95, 6.68, 14.76], [1.95, 6.36, 16.71], [1.95, 4.58, 16.71], [0.0, 6.68, 16.71], [0.0, 4.15, 18.66], [1.95, 6.68, 18.66], [1.95, 6.38, 20.55], [1.94, 4.6, 20.62], [0.0, 6.69, 20.59], [0.1, 4.16, 22.62], [1.94, 6.67, 22.52], [1.95, 6.53, 24.31], [1.97, 4.69, 24.51], [0.07, 6.68, 24.55], [3.9, 8.09, 7.04], [5.84, 2.58, 7.03], [5.85, 2.21, 8.88], [5.84, 0.44, 8.89], [3.89, 2.58, 8.91], [3.9, 8.25, 10.91], [5.84, 2.56, 10.88], [5.84, 2.23, 12.82], [5.84, 0.44, 12.82], [3.9, 2.54, 12.82], [3.9, 0.02, 14.76], [5.84, 2.54, 14.76], [5.84, 2.23, 16.71], [5.84, 0.44, 16.71], [3.9, 2.54, 16.71], [3.9, 0.02, 18.66], [5.84, 2.54, 18.66], [5.84, 2.25, 20.55], [5.85, 0.47, 20.62], [3.89, 2.54, 20.61], [4.03, 0.06, 22.66], [5.85, 2.53, 22.52], [5.84, 2.39, 24.31], [5.83, 0.56, 24.52], [3.86, 2.48, 24.44], [3.9, 3.96, 7.04], [5.84, 6.71, 7.03], [5.85, 6.35, 8.88], [5.84, 4.57, 8.89], [3.89, 6.71, 8.91], [3.9, 4.12, 10.91], [5.84, 6.69, 10.88], [5.84, 6.36, 12.82], [5.84, 4.58, 12.82], [3.9, 6.68, 12.82], [3.9, 4.15, 14.76], [5.84, 6.68, 14.76], [5.84, 6.36, 16.71], [5.84, 4.58, 16.71], [3.9, 6.68, 16.71], [3.9, 4.15, 18.66], [5.84, 6.68, 18.66], [5.84, 6.34, 20.62], [5.85, 4.58, 20.59], [3.9, 6.68, 20.61], [3.76, 4.19, 22.67], [5.9, 6.67, 22.59], [5.76, 6.24, 24.56], [5.8, 4.48, 24.5], [3.93, 6.62, 24.44], [4.81, 3.94, 48.85], [3.02, 8.07, 48.86], [4.81, 6.01, 48.97], [3.03, 1.87, 48.97], [4.73, 8.15, 47.55], [6.43, 4.52, 47.59], [3.1, 4.02, 47.56], [1.41, 0.39, 47.59], [5.6, 6.45, 47.42], [2.23, 2.32, 47.42], [4.78, 0.95, 46.1], [7.04, 3.55, 46.22], [0.79, 7.68, 46.22], [3.04, 5.09, 46.1], [5.97, 2.2, 45.95], [1.85, 6.32, 45.96], [4.66, 5.78, 46.04], [6.89, 7.09, 46.31], [0.94, 2.96, 46.32], [3.17, 1.65, 46.04], [5.87, 6.39, 44.79], [1.96, 2.26, 44.79], [6.89, 4.71, 44.83], [4.93, 8.1, 44.72], [0.94, 0.58, 44.84], [2.89, 3.97, 44.73], [4.53, 3.67, 43.35], [7.19, 0.84, 43.35], [0.64, 4.97, 43.35], [3.3, 7.8, 43.34], [4.76, 5.82, 43.35], [6.97, 6.95, 43.35], [0.86, 2.81, 43.35], [3.07, 1.69, 43.35], [4.89, 8.1, 41.93], [6.84, 4.67, 41.92], [2.94, 3.96, 41.93], [0.99, 0.54, 41.93], [5.86, 6.38, 41.88], [1.97, 2.25, 41.88], [4.7, 0.94, 40.53], [7.02, 3.56, 40.53], [0.81, 7.69, 40.53], [3.13, 5.07, 40.53], [5.86, 2.26, 40.53], [1.97, 6.38, 40.53], [4.78, 5.68, 40.53], [6.94, 7.08, 40.53], [0.89, 2.95, 40.53], [3.05, 1.55, 40.53], [5.86, 6.38, 39.18], [1.97, 2.25, 39.18], [6.84, 4.67, 39.13], [4.89, 8.1, 39.13], [1.0, 0.54, 39.14], [2.94, 3.96, 39.14], [4.53, 3.67, 37.71], [7.19, 0.84, 37.72], [0.64, 4.97, 37.71], [3.3, 7.8, 37.71], [4.76, 5.82, 37.71], [6.97, 6.95, 37.71], [0.86, 2.81, 37.71], [3.07, 1.69, 37.71], [4.89, 8.1, 36.29], [6.84, 4.67, 36.29], [2.94, 3.96, 36.29], [0.99, 0.54, 36.29], [5.86, 6.38, 36.25], [1.97, 2.25, 36.25], [4.7, 0.94, 34.89], [7.02, 3.56, 34.89], [0.81, 7.69, 34.9], [3.13, 5.07, 34.9], [5.86, 2.26, 34.89], [1.97, 6.38, 34.9], [4.78, 5.68, 34.89], [6.94, 7.08, 34.89], [0.89, 2.95, 34.89], [3.05, 1.55, 34.9], [5.86, 6.38, 33.54], [1.97, 2.25, 33.54], [6.84, 4.67, 33.49], [4.89, 8.1, 33.49], [1.0, 0.54, 33.5], [2.94, 3.96, 33.5], [4.54, 3.63, 32.07], [7.14, 0.9, 32.15], [0.69, 5.03, 32.15], [3.29, 7.76, 32.07], [4.74, 5.82, 32.07], [6.97, 6.96, 32.05], [0.86, 2.83, 32.05], [3.08, 1.69, 32.07], [4.87, 8.02, 30.58], [6.94, 4.73, 30.67], [2.96, 3.89, 30.58], [0.89, 0.59, 30.67], [5.85, 6.39, 30.65], [1.98, 2.25, 30.65], [4.81, 1.06, 29.35], [7.03, 3.41, 29.47], [0.8, 7.54, 29.47], [3.02, 5.19, 29.35], [5.87, 2.27, 30.06], [1.96, 6.4, 30.05], [4.73, 5.66, 29.28], [6.96, 6.89, 29.15], [0.87, 2.75, 29.16], [3.1, 1.52, 29.28], [5.99, 5.79, 28.08], [1.83, 1.66, 28.08], [6.72, 4.21, 27.93], [5.32, 0.8, 27.71], [1.1, 0.08, 27.93], [2.52, 4.91, 27.72], [6.93, 0.28, 26.59], [0.9, 4.41, 26.6], [6.02, 6.55, 26.49], [1.78, 2.42, 26.48]], "largest_force_eV_per_A": 0.025}, "notes_on_the_results": {"warnings": ["Bi₂Al₄O₉'s bare levels, and so the dipole, are those of its partly filled plane, and may be far from a real surface's. So may the line-up, where the crystals hardly bond."]}, "run_times": ["structure search with the learned potential PET-MAD and D3 (220 atoms): 614 s on 16 vCPUs (AMD EPYC).", "r²SCAN+rVV10 potentials and edges of a bulk crystal in our DFT code, 2 runs (5 to 30 atoms): 4 to 7 s each on 16 vCPUs (AMD EPYC).", "HSE06 band edges of a bulk crystal in our DFT code (5 atoms): 10 s on 16 vCPUs (AMD EPYC).", "HSE06 band edges of a bulk crystal in our DFT code (30 atoms): 16 s on 60 vCPUs (AMD EPYC).", "r²SCAN+rVV10 relaxation of a slab in our DFT code, 5 runs (100 to 220 atoms): 48 to 320 s each on 16 vCPUs (AMD EPYC, Intel Xeon).", "r²SCAN+rVV10 single point of a slab in our DFT code, 2 runs (220 atoms): 235 to 257 s each on 60 vCPUs (Intel Xeon).", "r²SCAN+rVV10 single point of a slab in our DFT code, 3 runs (100 to 120 atoms): 67 to 133 s each on 16 vCPUs (AMD EPYC, Intel Xeon)."]}